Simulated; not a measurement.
{"material": "I4/mmm MoSi₂(001) on R3m InGaZnO₄(11-20)", "family": "metals on semiconductors and insulators", "design": {"substrate": "InGaZnO4", "film": "MoSi2", "fit": 1}, "method": "One abrupt interface between two stoichiometric slabs in vacuum, at 0 K, with the film strained to the substrate. Indices are on the axes of each space group's standard setting. Each crystal was relaxed beforehand in r²SCAN+rVV10 in VASP. The learned potential PET-MAD ranked its faces and endings, and with D3 chose the arrangement, and but for magnetic metals and some other magnets set the film's thinning and inner displacements and each slab's far face, which DFT holds as they are. r²SCAN+rVV10 in our DFT code (PAW, 480 eV, dipole correction) relaxed up to 6 Å on each side of the interface, and the same atoms of each slab alone, for up to three pairs of endings. The values are those of the pair with the highest work of separation less the cost of its two cuts, which is the potential's less what the bare slabs gain in DFT. Band edges are those of the unstrained bulk crystals in HSE06, plus any spin–orbit shift from r²SCAN in VASP, lined up by the atoms' potentials in each slab's middle, and followed to the interface along any field there.", "check_against_measurements": {"summary": "The barriers were compared with published measurements on 249 pairs, whatever face was measured and with a pair's two barriers related by its measured gap, and were 0.45 eV off for electrons and 0.53 for holes (root mean square), with the largest misses on wide gaps. Their differences between two substrates under one metal beat predicting none, though for electrons only narrowly without the gaps of over 5 eV, but those between two metals on one substrate didn't: they were 0.44 eV off against 0.38, though 70% of those measured at 0.2 eV or more had the right sign. The works were compared with those of 62 pairs, mostly from liquid drops on ceramics or glass and then raised by 28% (the median by which the solid metals' calculated surface energies exceed their liquids' measured surface tensions), and were 0.76 J/m² too high on average, most of all on nitrides, SiC and diamond, and their differences were worse than predicting none (1.04 against 0.54 J/m²). The dipole is unchecked. Where two metals' barriers were calculated to differ by 0.65 eV or more, the measured difference was typically a third of that, so a ranking of metals is the calculation's, and may not hold in real contacts. The 25 electron barriers that were calculated at 0.6 eV or less, with 1.5 eV or more for holes, were 0.5 eV too low on average. About a fifth of the library was added after this comparison: most of its magnets, ordered alloys and semimetals, every crystal of over 24 atoms, and those with Pr, Nd or a noble gas. Eleven electron barriers with those metals, seven of them Cr's, were then 0.77 eV off, or 0.43 without Cr on BN, which was 2.2 eV too low. Three more were stopped unfinished.", "properties": {"electron barrier": {"bar": "missed, with an error in a change of substrate of 0.63 eV, against a bar of 0.40 and 1.31 for predicting no change", "least_change_taken_as_resolved": "0.65 eV"}, "hole barrier": {"bar": "missed, with an error in a change of substrate of 0.80 eV, against a bar of 0.40 and 1.71 for predicting no change", "least_change_taken_as_resolved": "0.8 eV"}}, "failed": {"a barrier's change between two metals on one substrate": "an error of 0.44 eV, against a bar of 0.40 and 0.38 for predicting no change", "work of separation": "an error in a change of 1.04 J/m², against a bar of 0.45 and 0.54 for predicting no change"}}, "known_limit": "Against measurements of liquid metals on crystals with a gap, this method's works of separation did worse than predicting no change. They are those of ideal, clean faces, and can be many times the measured ones, above all on diamond, SiC and nitrides. Our DFT code often warns that a k-mesh, which is shifted off Γ, lacks the crystal's symmetry. For 107 bulk crystals with that warning, the HSE06 gaps were within 0.1 eV of VASP's. Its effect on the slabs is untested.", "warnings": ["InGaZnO₄ is a small ordered cell, which stands for a crystal whose mixed atoms are usually disordered. Its gap and band edges may differ from a random one's by a few tenths of an eV.", "Nothing tests how far the two crystals would react in time, or whether this interface could be grown. Other faces, endings or oxygen contents can give very different values."], "caution": "Some of these results are doubtful; see the notes after them.", "substrate": {"formula": "InGaZnO4", "space_group": "R3m", "lattice_lengths_A": [3.31, 3.31, 25.721], "face": "(11-20)", "cells_in_the_ending": 1, "outer_planes_before_relaxing": "InGaZnO₄, InGaZnO₄ at 1.7 Å", "on_the_relaxed_bare_face": "each element's outermost atom lies at a depth of 0.0 Å for O, 0.3 Å for In, 0.3 Å for Ga and 0.4 Å for Zn", "hse06_gap_eV": 2.99, "r2scan_rvv10_gap_without_spin_orbit_coupling_eV": 1.71, "spin_orbit_coupling_included": true, "bare_ionisation_energy_eV": 7.15, "bare_electron_affinity_eV": 4.16}, "film": {"formula": "MoSi2", "space_group": "I4/mmm", "lattice_lengths_A": [3.198, 3.198, 7.817], "face": "(001)", "cells_in_the_ending": 1, "outer_planes_before_relaxing": "Si, Mo at 1.3 Å, Si at 2.6 Å", "on_the_relaxed_bare_face": "each element's outermost atom lies at a depth of 0.0 Å for Si and 1.3 Å for Mo", "note": "The lattice lengths are the unstrained crystal's, and the bare levels the strained film's.", "bare_work_function_eV": 4.64}, "fit": "10 cells of MoSi₂(001) on 2 of InGaZnO₄(11-20), with [1-10] along [1-10-1], in 98.3 Å² and 244 atoms; the film is strained by −0.3% and −3.6% in the plane and +1.1% along its normal", "values": {"electron_barrier_eV": -0.24, "hole_barrier_eV": 3.22, "work_of_separation_J_per_m2": 2.31, "shortest_distance_across_A": 1.7, "interface_dipole_eV": 0.71}, "standard_errors": {"electron_barrier_eV": 0.24, "hole_barrier_eV": 0.24, "interface_dipole_eV": 0.24}, "definitions": {"electron_barrier_eV": "The substrate's conduction edge less the Fermi level.", "hole_barrier_eV": "The Fermi level less the substrate's valence edge.", "work_of_separation_J_per_m2": "The energy to part the interface into two relaxed slabs, with the film still strained.", "shortest_distance_across_A": "The shortest distance between an atom of the substrate and one of the film.", "interface_dipole_eV": "How far joining raises the film's levels against the substrate's, from where a common vacuum level puts them.", "standard_errors": "Rough allowances for tied endings, a field in a slab, charge in r²SCAN's bands or a semimetal's gap on the k-mesh. They aren't statistical, and leave out the method's own error."}, "search": ["the learned potential PET-MAD, with D3's dispersion, relaxed 32 placings, and has a work of separation of 2.22 J/m² for this one", "InGaZnO₄ ends, before relaxing and in one cell of its face, in InGaZnO₄, InGaZnO₄ at 1.7 Å", "MoSi₂ ends, before relaxing and in one cell of its face, in Si, Mo at 1.3 Å, Si at 2.6 Å"], "other_endings": [], "bonding": "shortest distance across 1.70 Å (Si–O, the film's atom first); contacts within 1.17 times their covalent radii and 0.7 Å of both atoms' shortest: Si–O 8.1 per nm² at 1.70–1.79 Å, Si–In 1.0 per nm² at 2.38 Å, Si–Ga 1.0 per nm² at 2.42 Å, Mo–Ga 2.0 per nm² at 2.59–3.08 Å, Mo–Zn 1.0 per nm² at 2.74 Å, Mo–In 1.0 per nm² at 2.77 Å", "structure": {"cell_A": [[1.911, 8.574, 0.0], [-11.466, 0.0, 0.0], [0.0, 0.0, 43.2]], "symbols": "Zn In Ga O O O O Zn In Ga O O O O Zn In Ga O O O O Zn In Ga O O O O Zn In Ga O O O O Zn In Ga O O O O Zn In Ga O O O O Zn In Ga O O O O Zn In Ga O O O O Zn In Ga O O O O Zn In Ga O O O O Zn In Ga O O O O Zn In Ga O O O O Zn In Ga O O O O Zn In Ga O O O O Zn In Ga O O O O Zn In Ga O O O O Zn In Ga O O O O Zn In Ga O O O O Zn In Ga O O O O Zn In Ga O O O O Zn In Ga O O O O Si Mo Si Si Mo Si Si Mo Si Si Mo Si Si Mo Si Si Mo Si Si Mo Si Si Mo Si Si Mo Si Si Mo Si Si Mo Si Si Mo Si Si Mo Si Si Mo Si Si Mo Si Si Mo Si Si Mo Si Si Mo Si Si Mo Si Si Mo Si Si Mo Si Si Mo Si Si Mo Si Si Mo Si Si Mo Si Si Mo Si Si Mo Si Si Mo Si Si Mo Si Si Mo Si", "substrate_atoms": 154, "positions_from_the_learned_potential_A": [[-11.1, 0.28, 7.58], [-3.8, 3.44, 7.47], [-2.1, 6.02, 7.48], [-3.95, 5.73, 7.36], [-1.9, 7.83, 7.24], [-1.84, 4.18, 7.21], [0.31, 2.14, 7.32], [-0.9, 8.57, 8.87], [-0.93, 3.05, 8.88], [0.92, 6.09, 8.97], [-0.96, 6.1, 9.03], [1.03, 8.07, 8.85], [-4.85, 4.14, 9.2], [-2.82, 2.0, 8.88], [-9.53, 8.55, 10.63], [-3.82, 2.96, 10.64], [-1.92, 6.05, 10.64], [-3.82, 6.18, 10.62], [-1.86, 8.07, 10.58], [-1.95, 4.1, 10.61], [-0.02, 1.94, 10.61], [-2.87, 0.01, 12.27], [-0.96, 3.03, 12.27], [0.96, 6.06, 12.27], [-0.96, 6.07, 12.27], [0.96, 8.02, 12.27], [-4.78, 4.11, 12.27], [-2.87, 1.97, 12.27], [-0.0, 0.01, 13.92], [-3.82, 3.03, 13.92], [-1.91, 6.06, 13.92], [-3.82, 6.07, 13.92], [-1.91, 8.02, 13.92], [-1.91, 4.11, 13.92], [0.0, 1.97, 13.92], [-2.87, 0.01, 15.58], [-0.96, 3.03, 15.58], [0.96, 6.06, 15.58], [-0.96, 6.07, 15.58], [0.96, 8.02, 15.58], [-4.78, 4.11, 15.58], [-2.87, 1.97, 15.58], [-0.0, 0.01, 17.23], [-3.82, 3.03, 17.23], [-1.91, 6.06, 17.23], [-3.82, 6.07, 17.23], [-1.91, 8.02, 17.23], [-1.91, 4.11, 17.23], [0.0, 1.97, 17.23], [-2.87, 0.01, 18.89], [-0.96, 3.03, 18.89], [0.96, 6.06, 18.89], [-0.96, 6.07, 18.89], [0.96, 8.02, 18.89], [-4.78, 4.11, 18.89], [-2.87, 1.97, 18.89], [-11.45, 0.06, 20.45], [-3.83, 3.05, 20.52], [-1.91, 6.0, 20.53], [-3.8, 6.04, 20.53], [-1.91, 7.96, 20.52], [-1.88, 4.06, 20.62], [0.05, 2.01, 20.67], [-0.89, 8.37, 22.11], [-1.04, 2.98, 22.28], [0.97, 6.05, 22.25], [-1.0, 6.07, 22.25], [1.02, 7.95, 22.1], [-4.74, 4.09, 22.18], [-2.87, 1.79, 22.04], [-11.1, 0.03, 23.48], [-3.6, 1.95, 23.95], [-1.9, 5.85, 23.94], [-3.94, 6.06, 23.88], [-1.94, 7.94, 23.92], [-2.33, 3.91, 23.91], [-0.89, 1.42, 23.94], [-5.37, 0.28, 7.58], [-9.53, 3.44, 7.47], [-7.84, 6.02, 7.48], [-9.68, 5.73, 7.36], [-7.63, 7.83, 7.24], [-7.58, 4.18, 7.21], [-5.42, 2.14, 7.32], [-6.64, 8.57, 8.87], [-6.66, 3.05, 8.88], [-4.81, 6.09, 8.97], [-6.7, 6.1, 9.03], [-4.71, 8.07, 8.85], [0.88, 4.14, 9.2], [-8.55, 2.0, 8.88], [-3.8, 8.55, 10.63], [-9.55, 2.96, 10.64], [-7.65, 6.05, 10.64], [-9.55, 6.18, 10.62], [-7.6, 8.07, 10.58], [-7.68, 4.1, 10.61], [-5.75, 1.94, 10.61], [-8.6, 0.01, 12.27], [-6.69, 3.03, 12.27], [-4.78, 6.06, 12.27], [-6.69, 6.07, 12.27], [-4.78, 8.02, 12.27], [-10.51, 4.11, 12.27], [-8.6, 1.97, 12.27], [-5.73, 0.01, 13.92], [-9.55, 3.03, 13.92], [-7.64, 6.06, 13.92], [-9.55, 6.07, 13.92], [-7.64, 8.02, 13.92], [-7.64, 4.11, 13.92], [-5.73, 1.97, 13.92], [-8.6, 0.01, 15.58], [-6.69, 3.03, 15.58], [-4.78, 6.06, 15.58], [-6.69, 6.07, 15.58], [-4.78, 8.02, 15.58], [-10.51, 4.11, 15.58], [-8.6, 1.97, 15.58], [-5.73, 0.01, 17.23], [-9.55, 3.03, 17.23], [-7.64, 6.06, 17.23], [-9.55, 6.07, 17.23], [-7.64, 8.02, 17.23], [-7.64, 4.11, 17.23], [-5.73, 1.97, 17.23], [-8.6, 0.01, 18.89], [-6.69, 3.03, 18.89], [-4.78, 6.06, 18.89], [-6.69, 6.07, 18.89], [-4.78, 8.02, 18.89], [-10.51, 4.11, 18.89], [-8.6, 1.97, 18.89], [-5.68, 0.0, 20.5], [-9.52, 3.14, 20.48], [-7.64, 6.07, 20.55], [-9.55, 5.97, 20.57], [-7.65, 8.03, 20.57], [-7.58, 4.16, 20.59], [-5.73, 1.96, 20.55], [-8.37, 0.09, 21.98], [-6.55, 3.11, 22.2], [-4.76, 5.98, 22.15], [-6.66, 6.18, 22.25], [-4.66, 7.99, 22.2], [0.9, 4.14, 22.31], [-8.44, 2.07, 22.03], [-4.15, 8.35, 24.03], [-9.4, 2.98, 23.63], [-7.23, 6.28, 24.03], [-9.18, 6.59, 23.89], [-9.1, 0.07, 23.85], [-7.56, 4.2, 23.94], [-5.8, 1.88, 23.89], [-5.63, 1.88, 35.99], [-3.43, 1.46, 34.7], [-5.63, 1.88, 33.45], [-7.82, 2.31, 32.14], [-5.62, 1.89, 30.84], [-3.43, 1.48, 29.56], [-5.6, 1.86, 28.2], [-3.4, 1.56, 26.78], [-5.84, 1.99, 25.61], [-7.35, 4.46, 35.99], [-5.15, 4.03, 34.7], [-7.35, 4.46, 33.45], [-9.54, 4.89, 32.14], [-7.34, 4.46, 30.84], [-5.14, 4.03, 29.53], [-7.32, 4.45, 28.23], [-5.11, 4.04, 26.95], [-7.35, 4.21, 25.65], [-4.67, 6.17, 35.99], [-2.47, 5.74, 34.7], [-4.67, 6.17, 33.45], [-6.87, 6.6, 32.14], [-4.67, 6.17, 30.84], [-2.47, 5.77, 29.55], [-4.69, 6.2, 28.17], [-2.41, 5.83, 26.97], [-4.49, 6.07, 25.53], [-8.3, 0.17, 35.99], [-4.19, 8.32, 34.7], [-8.3, 0.17, 33.45], [-10.5, 0.6, 32.14], [-8.3, 0.17, 30.84], [-4.2, 8.32, 29.53], [-8.31, 0.06, 28.19], [-4.22, 8.32, 26.82], [-8.54, 0.18, 25.49], [-10.02, 2.74, 35.99], [-7.82, 2.31, 34.7], [-10.02, 2.74, 33.45], [-0.75, 3.17, 32.14], [-10.02, 2.74, 30.84], [-7.82, 2.29, 29.55], [-10.03, 2.69, 28.33], [-7.88, 2.23, 27.02], [-10.12, 2.64, 25.86], [-0.27, 5.31, 35.99], [-9.54, 4.89, 34.7], [-0.28, 5.31, 33.45], [-2.47, 5.74, 32.14], [-0.27, 5.32, 30.84], [-9.54, 4.87, 29.56], [-0.25, 5.37, 28.26], [-9.54, 4.82, 27.03], [-0.18, 5.38, 25.62], [-9.07, 7.03, 35.99], [-6.87, 6.6, 34.7], [-9.07, 7.03, 33.45], [0.2, 7.46, 32.14], [-9.06, 7.03, 30.84], [-6.86, 6.58, 29.56], [-9.05, 6.98, 28.25], [-6.89, 6.52, 26.7], [-9.28, 6.84, 25.64], [-1.23, 1.03, 35.99], [-10.5, 0.6, 34.7], [-1.23, 1.03, 33.45], [-3.43, 1.46, 32.14], [-1.23, 1.03, 30.84], [-10.51, 0.57, 29.56], [-1.26, 1.06, 28.25], [-10.54, 0.52, 27.02], [-1.1, 1.21, 25.61], [-2.95, 3.6, 35.99], [-0.75, 3.17, 34.7], [-2.95, 3.6, 33.45], [-5.15, 4.03, 32.14], [-2.95, 3.6, 30.84], [-0.76, 3.19, 29.57], [-2.95, 3.64, 28.24], [-0.72, 3.23, 27.07], [-2.66, 3.79, 25.63], [-1.99, 7.89, 35.99], [0.2, 7.46, 34.7], [-2.0, 7.89, 33.45], [-4.19, 8.32, 32.14], [-1.99, 7.89, 30.84], [0.2, 7.47, 29.55], [-2.01, 7.98, 28.22], [0.2, 7.52, 26.99], [-1.91, 7.97, 25.64]], "relaxed_positions_A": [[-11.1, 0.28, 7.58], [-3.8, 3.44, 7.47], [-2.1, 6.02, 7.48], [-3.95, 5.73, 7.36], [-1.9, 7.83, 7.24], [-1.84, 4.18, 7.21], [0.31, 2.14, 7.32], [-0.9, 8.57, 8.87], [-0.93, 3.05, 8.88], [0.92, 6.09, 8.97], [-0.96, 6.1, 9.03], [1.03, 8.07, 8.85], [-4.85, 4.14, 9.2], [-2.82, 2.0, 8.88], [-9.53, 8.55, 10.63], [-3.82, 2.96, 10.64], [-1.92, 6.05, 10.64], [-3.82, 6.18, 10.62], [-1.86, 8.07, 10.58], [-1.95, 4.1, 10.61], [-0.02, 1.94, 10.61], [-2.87, 0.01, 12.27], [-0.96, 3.03, 12.27], [0.96, 6.06, 12.27], [-0.96, 6.07, 12.27], [0.96, 8.02, 12.27], [-4.78, 4.11, 12.27], [-2.87, 1.97, 12.27], [0.0, 0.01, 13.92], [-3.82, 3.03, 13.92], [-1.91, 6.06, 13.92], [-3.82, 6.07, 13.92], [-1.91, 8.02, 13.92], [-1.91, 4.11, 13.92], [0.0, 1.97, 13.92], [-2.87, 0.01, 15.58], [-0.96, 3.03, 15.58], [0.96, 6.06, 15.58], [-0.96, 6.07, 15.58], [0.96, 8.02, 15.58], [-4.78, 4.11, 15.58], [-2.87, 1.97, 15.58], [0.0, 0.01, 17.23], [-3.82, 3.03, 17.23], [-1.91, 6.06, 17.23], [-3.82, 6.07, 17.23], [-1.91, 8.02, 17.23], [-1.91, 4.11, 17.23], [0.0, 1.97, 17.23], [-2.87, 0.01, 18.89], [-0.96, 3.03, 18.89], [0.96, 6.06, 18.89], [-0.96, 6.07, 18.89], [0.96, 8.02, 18.89], [-4.78, 4.11, 18.89], [-2.87, 1.97, 18.89], [-11.45, 0.06, 20.46], [-3.83, 3.03, 20.54], [-1.92, 6.0, 20.53], [-3.81, 6.06, 20.52], [-1.91, 7.97, 20.5], [-1.89, 4.06, 20.61], [0.04, 2.01, 20.65], [-0.89, 8.35, 22.1], [-1.04, 2.97, 22.3], [0.96, 6.05, 22.28], [-1.01, 6.07, 22.21], [1.02, 7.95, 22.1], [-4.77, 4.1, 22.13], [-2.87, 1.77, 22.04], [-11.09, 0.02, 23.49], [-3.58, 1.87, 23.97], [-1.87, 5.83, 23.95], [-3.97, 6.04, 23.89], [-1.95, 7.94, 23.91], [-2.34, 3.87, 23.91], [-0.87, 1.4, 23.98], [-5.37, 0.28, 7.58], [-9.53, 3.44, 7.47], [-7.84, 6.02, 7.48], [-9.68, 5.73, 7.36], [-7.63, 7.83, 7.24], [-7.58, 4.18, 7.21], [-5.42, 2.14, 7.32], [-6.64, 8.57, 8.87], [-6.66, 3.05, 8.88], [-4.81, 6.09, 8.97], [-6.7, 6.1, 9.03], [-4.71, 8.07, 8.85], [0.88, 4.14, 9.2], [-8.55, 2.0, 8.88], [-3.8, 8.55, 10.63], [-9.55, 2.96, 10.64], [-7.65, 6.05, 10.64], [-9.55, 6.18, 10.62], [-7.6, 8.07, 10.58], [-7.68, 4.1, 10.61], [-5.75, 1.94, 10.61], [-8.6, 0.01, 12.27], [-6.69, 3.03, 12.27], [-4.78, 6.06, 12.27], [-6.69, 6.07, 12.27], [-4.78, 8.02, 12.27], [-10.51, 4.11, 12.27], [-8.6, 1.97, 12.27], [-5.73, 0.01, 13.92], [-9.55, 3.03, 13.92], [-7.64, 6.06, 13.92], [-9.55, 6.07, 13.92], [-7.64, 8.02, 13.92], [-7.64, 4.11, 13.92], [-5.73, 1.97, 13.92], [-8.6, 0.01, 15.58], [-6.69, 3.03, 15.58], [-4.78, 6.06, 15.58], [-6.69, 6.07, 15.58], [-4.78, 8.02, 15.58], [-10.51, 4.11, 15.58], [-8.6, 1.97, 15.58], [-5.73, 0.01, 17.23], [-9.55, 3.03, 17.23], [-7.64, 6.06, 17.23], [-9.55, 6.07, 17.23], [-7.64, 8.02, 17.23], [-7.64, 4.11, 17.23], [-5.73, 1.97, 17.23], [-8.6, 0.01, 18.89], [-6.69, 3.03, 18.89], [-4.78, 6.06, 18.89], [-6.69, 6.07, 18.89], [-4.78, 8.02, 18.89], [-10.51, 4.11, 18.89], [-8.6, 1.97, 18.89], [-5.69, 0.01, 20.52], [-9.53, 3.13, 20.49], [-7.65, 6.07, 20.56], [-9.56, 6.0, 20.56], [-7.64, 8.04, 20.57], [-7.59, 4.16, 20.57], [-5.73, 1.96, 20.54], [-8.37, 0.09, 22.0], [-6.56, 3.1, 22.21], [-4.77, 5.98, 22.16], [-6.67, 6.2, 22.24], [-4.65, 7.99, 22.22], [0.91, 4.13, 22.26], [-8.44, 2.06, 22.01], [-4.15, 8.33, 24.08], [-9.42, 2.95, 23.63], [-7.21, 6.24, 24.04], [-9.17, 6.58, 23.89], [-9.1, 0.15, 23.88], [-7.56, 4.19, 23.94], [-5.78, 1.89, 23.87], [-5.63, 1.88, 36.06], [-3.43, 1.46, 34.78], [-5.63, 1.88, 33.52], [-7.82, 2.31, 32.21], [-5.63, 1.89, 30.92], [-3.43, 1.48, 29.61], [-5.61, 1.86, 28.23], [-3.39, 1.57, 26.72], [-5.86, 2.0, 25.6], [-7.35, 4.46, 36.06], [-5.15, 4.03, 34.78], [-7.35, 4.46, 33.52], [-9.54, 4.89, 32.21], [-7.35, 4.46, 30.92], [-5.15, 4.03, 29.57], [-7.34, 4.46, 28.26], [-5.15, 4.02, 27.02], [-7.33, 4.19, 25.66], [-4.67, 6.17, 36.06], [-2.47, 5.74, 34.78], [-4.67, 6.17, 33.52], [-6.87, 6.6, 32.21], [-4.67, 6.17, 30.92], [-2.47, 5.76, 29.59], [-4.67, 6.19, 28.2], [-2.43, 5.81, 26.98], [-4.51, 6.05, 25.54], [-8.3, 0.17, 36.06], [-4.19, 8.32, 34.78], [-8.3, 0.17, 33.52], [-10.5, 0.6, 32.21], [-8.3, 0.17, 30.92], [-4.2, 8.31, 29.58], [-8.3, 0.07, 28.21], [-4.22, 8.32, 26.82], [-8.5, 0.22, 25.52], [-10.02, 2.74, 36.06], [-7.82, 2.31, 34.78], [-10.02, 2.74, 33.52], [-0.75, 3.17, 32.21], [-10.02, 2.74, 30.92], [-7.81, 2.3, 29.6], [-10.02, 2.68, 28.36], [-7.87, 2.25, 27.04], [-10.09, 2.64, 25.89], [-0.28, 5.31, 36.06], [-9.54, 4.89, 34.78], [-0.28, 5.31, 33.52], [-2.47, 5.74, 32.21], [-0.27, 5.32, 30.92], [-9.54, 4.88, 29.61], [-0.25, 5.37, 28.29], [-9.55, 4.83, 27.08], [-0.17, 5.4, 25.62], [-9.07, 7.03, 36.06], [-6.87, 6.6, 34.78], [-9.07, 7.03, 33.52], [0.2, 7.46, 32.21], [-9.06, 7.03, 30.92], [-6.86, 6.59, 29.62], [-9.06, 6.98, 28.28], [-6.87, 6.51, 26.59], [-9.27, 6.82, 25.66], [-1.23, 1.03, 36.06], [-10.5, 0.6, 34.78], [-1.23, 1.03, 33.52], [-3.43, 1.46, 32.21], [-1.23, 1.03, 30.92], [-10.5, 0.58, 29.61], [-1.25, 1.07, 28.29], [-10.54, 0.53, 27.06], [-1.09, 1.22, 25.65], [-2.95, 3.6, 36.06], [-0.75, 3.17, 34.78], [-2.95, 3.6, 33.52], [-5.15, 4.03, 32.21], [-2.95, 3.6, 30.92], [-0.75, 3.19, 29.62], [-2.95, 3.63, 28.27], [-0.7, 3.22, 27.11], [-2.64, 3.77, 25.64], [-2.0, 7.89, 36.06], [0.2, 7.46, 34.78], [-2.0, 7.89, 33.52], [-4.19, 8.32, 32.21], [-1.99, 7.89, 30.92], [0.2, 7.47, 29.6], [-2.01, 7.97, 28.23], [0.22, 7.53, 27.01], [-1.9, 7.92, 25.65]], "largest_force_eV_per_A": 0.047}, "notes_on_the_results": {"warnings": ["The Fermi level has reached r²SCAN's own conduction band, whose carriers hold it back, so the barriers are less sure. The edges are read just behind the relaxed atoms.", "A negative barrier's size isn't reliable, since the edges were corrected after the charge had settled, and the k-mesh misses the band's extremum. It means that there is little or no barrier, and that the other is about the gap."]}, "run_times": ["structure search with the learned potential PET-MAD and D3 (244 atoms): 627 s on 16 vCPUs (AMD EPYC).", "r²SCAN+rVV10 potentials and edges of a bulk crystal in our DFT code (7 atoms): 7 s on 16 vCPUs (AMD EPYC).", "HSE06 band edges of a bulk crystal in our DFT code (7 atoms): 10 s on 16 vCPUs (AMD EPYC).", "r²SCAN+rVV10 relaxation of a slab in our DFT code, 3 runs (90 to 244 atoms): 89 to 1,416 s each on 16 vCPUs (Intel Xeon).", "r²SCAN+rVV10 single point of a slab in our DFT code (244 atoms): 253 s on 60 vCPUs (AMD EPYC).", "r²SCAN+rVV10 single point of a slab in our DFT code, 2 runs (90 to 154 atoms): 149 to 257 s each on 16 vCPUs (AMD EPYC, Intel Xeon)."]}